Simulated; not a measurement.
{"reaction": "ScCl3 + SiF4 → ScCl2F + SiClF3", "what": "Exchange of ligands in the gas: Cl on Sc changes places with F on the Si of SiF4.", "about": "One reaction of two uncharged molecules in the gas. The first is a precursor for atomic layer or chemical vapour deposition, a fragment of one or the product of its earlier exchanges, and the other a co-reactant, etchant, by-product or radical that it may meet. Such reactions run where doses overlap, and are only analogues of those on a surface. The reaction was listed by rule, so the same pair may react faster in another way, and its molecules may never have been made. Each is taken as a monomer, though some, such as BH3 and many of Al's, dimerise. Formulas show which atoms are joined, and no multiple bonds.", "method": {"program": "PySCF 2.15.1, in Gaussian basis sets with density fitting. Elements beyond Kr have scalar-relativistic core potentials, and lighter ones no relativity.", "search": "The learned potential OrbMol-v2 searched each molecule's shapes, conformers and spins. It sought the path from random guesses with the bonds half made, and by drawing the free molecules together, and followed each saddle down on both sides. Isomers of one complex are taken to interconvert freely.", "structures": "The lowest few forms of each molecule and the lowest path's saddles were relaxed in ωB97X-D3(BJ), in def2-TZVP with def2-SVP on C and H. So were that path's intermediates, and the reactants' complex and the deepest one where the potential binds them by over 34 kJ/mol, in one whole spin. That functional also gave the harmonic vibrations (by finite differences), the dipoles, the Mayer bond orders and the Hirshfeld charges, whose free atoms are spherical, spin-restricted Hartree–Fock ones.", "energies": "Single points on those structures in def2-TZVPD, with no counterpoise correction. ωB97M-V is the main method, and each molecule has the spin that is lowest in it. Open shells are unrestricted, and so is a singlet saddle, pair's complex or molecule with a partly filled d shell, where ωB97X-D3(BJ) finds that lower. Those states were tested for stability only in that functional, from which the others start. The d⁰ molecules of Cr, Ru and Os were tested too, unless a doubt says otherwise, but are taken as open shells only where all four functionals prefer that by 8 kJ/mol or more, since exact exchange favours it. Other singlet molecules are restricted and untested. r²SCAN has no exact exchange, and usually puts barriers too low. Spin–orbit coupling is left out, but for the levels of free O, OH and halogen atoms, which are from separate first-order PBE0 runs in our DFT code.", "CCSD(T)": "On restricted Hartree–Fock orbitals with a frozen core, in def2-TZVPP, plus MP2's change on going to def2-QZVPP. It isn't extrapolated to a complete basis. Transition metals' outer s and p shells, and the d shells of Ga to Br and In to I, are correlated in these valence bases with no counterpoise correction, which overbinds their saddles and complexes (by up to 26 kJ/mol, or 39%, in a few tests in MP2).", "thermal_terms": "Ideal gases at 1 bar, of rigid rotors with unscaled harmonic vibrations, each in one conformer. The entropy of modes under about 100 cm⁻¹ is damped by Grimme's formula. All the methods share these terms.", "rates": "Transition-state theory from the free reactants over each saddle, with Eckart's tunnelling. That is in series with their meeting, as hard spheres 5 Å across, and with the products' parting, by detailed balance with such a meeting (or for a single product, with its falling apart at kT/h). They're forward rates, in the limit of high pressure, with any complex in a steady state. An error of 10 kJ/mol changes one eightfold at 300 °C. The shared entropies' error can be tenfold too, and isn't in the spread."}, "known_errors": ["Against measurements on small molecules, ωB97M-V missed three of our five marks. Its reaction enthalpies are off by 7 kJ/mol on average (8%) in 27 cases with no transition metal, which passed, and by 20 (24%) in 14 with one, which missed. Its 16 rates of abstraction are off threefold on average, which passed. Its 12 other rates are off twentyfold, and their changes between like cases by 106%, which missed. The worst are its only two of transition metals: Ti(NMe2)4 with NH3 is ten million times too slow, for no known reason, and Fe(CO)4 with H2, which changes spin, 20,000 times too fast. Its 20 activation energies are off by 7 kJ/mol (42%), which missed. In that order CCSD(T), which lacks that Ti case, is off by 6%, 16%, elevenfold, eightfold and 21%. Four more cases have no calculated rate. Nearly all the rates are of silanes and germanes, and none is of Mo, W, Ru, Rh or Ir, nor of an exchange between centres, a silylation, an addition to an oxo or a transfer of O.", "In 47 random cases with a rate, most of them small, a separate search from other random starts gave one over ten times higher in 1 (2%), by 300,000 times, and over ten times lower in 2.", "DFT refines only the potential's lowest saddle for a stage, unless that fails. "], "molecules": {"ScCl3": {"spin": "singlet", "reacting_bonds": ["Sc–Cl 2.27 Å, order 1.09"], "charges_e": ["Sc +0.70"], "dipole_D": 0.01, "symmetry_number": 6}, "SiF4": {"spin": "singlet", "reacting_bonds": ["Si–F 1.57 Å, order 1.20"], "charges_e": ["Si +0.69"], "dipole_D": 0.0, "symmetry_number": 12}, "ScCl2F": {"spin": "singlet", "reacting_bonds": ["Sc–F 1.82 Å, order 0.96"], "charges_e": ["Sc +0.80"], "dipole_D": 0.47, "symmetry_number": 2}, "SiClF3": {"spin": "singlet", "reacting_bonds": ["Si–Cl 2.00 Å, order 1.28"], "charges_e": ["Si +0.59"], "dipole_D": 0.63, "symmetry_number": 3}}, "reaction_enthalpy_at_298_K_kJ_mol": {"ωB97M-V": 32.8, "PW6B95-D3(BJ)": 36.8, "PBE0-D3(BJ)": 33.8, "r²SCAN-D4": 35.4, "CCSD(T)": 45.5, "range": "12.7 kJ/mol, 34% of their mean size", "signs": "agree"}, "of_which_zero_point_kJ_mol": -1.5, "reaction_entropy_at_298_K_J_mol_K": 22.3, "ωB97M-V_reaction_free_energy_at_1_bar_kJ_mol": {"100 °C": 24.3, "200 °C": 21.7, "300 °C": 19.0, "400 °C": 16.3}, "paths": [{"whole_spin": "singlet", "tries": 216, "path": "The lowest found. A lower one may exist.", "stages": [{"saddle_between": "the reactants' complex and an intermediate with both the old and the new bonds, by descents in DFT", "imaginary_mode_cm-1": "87i", "enthalpy_over_the_free_reactants_at_298_K_kJ_mol": {"ωB97M-V": 1.6, "PW6B95-D3(BJ)": 2.4, "PBE0-D3(BJ)": 4.0, "r²SCAN-D4": 0.2, "CCSD(T)": 9.7, "range": "9.5 kJ/mol, of values near zero", "signs": "too near zero to tell"}, "of_which_zero_point_kJ_mol": 2.4, "entropy_at_298_K_J_mol_K": -158.5, "parting": ["Sc–Cl 2.43 Å, order 0.62", "Si–F 1.76 Å, order 0.70"], "forming": ["Sc–F 2.04 Å, order 0.35", "Si–Cl 2.34 Å, order 0.66"], "charge_on_the_first_reactants_atoms_e": 0.11, "structure_Å": "Sc 0.00 0.00 0.00; Cl 1.43 -0.40 1.70; Cl -2.05 -1.30 0.10; Cl -0.23 2.13 -0.71; F -1.91 -1.35 -2.94; Si -1.35 -2.35 -1.86; F 0.09 -1.40 -1.49; F -2.54 -3.35 -1.51; F -0.37 -3.43 -2.47"}], "lowest_complexes_found": [{"what": "the reactants' complex", "enthalpy_over_the_free_reactants_at_298_K_kJ_mol": {"ωB97M-V": -51.0, "PW6B95-D3(BJ)": -47.9, "PBE0-D3(BJ)": -47.0, "r²SCAN-D4": -52.1, "range": "5.1 kJ/mol, 10% of their mean size", "signs": "agree"}, "entropy_at_298_K_J_mol_K": -134.5, "parting": ["Sc–Cl 2.29 Å, order 1.01", "Si–F 1.62 Å, order 0.94"], "forming": ["Sc–F 2.21 Å, order 0.17", "Si–Cl 3.45 Å, order 0.05"], "charge_on_the_first_reactants_atoms_e": -0.19}]}], "rates": {"°C": [100, 200, 300, 400], "log10_rate_constant_cm3_per_molecule_and_s": {"ωB97M-V": [-15.0, -14.8, -14.7, -14.6], "PW6B95-D3(BJ)": [-15.1, -14.9, -14.8, -14.6], "PBE0-D3(BJ)": [-15.3, -15.1, -14.9, -14.7], "r²SCAN-D4": [-14.8, -14.7, -14.6, -14.4], "CCSD(T)": [-16.2, -15.7, -15.4, -15.2], "range": [1.4, 1.0, 0.8, 0.8]}, "ωB97M-V_log10_chance_per_collision": [-5.5, -5.3, -5.2, -5.1], "ωB97M-V_limited_at_300_°C_by": "a saddle", "ωB97M-V_tunnelling_factor_at_the_highest_saddle": [1.0, 1.0, 1.0, 1.0]}, "doubts": ["Some of these results are doubtful; see the notes after them."], "notes_on_the_results": {"doubts": ["In DFT the singlet path stops at an intermediate, and the rest of the way wasn't followed, so a higher saddle may have been missed."]}, "run_times": ["search over shapes, conformers and spins, with the learned potential OrbMol-v2, 4 runs (4 to 5 atoms): 12 to 21 s each on 4 vCPUs (AMD EPYC).", "ωB97X-D3(BJ) relaxations and vibrations, and single points in four functionals, in PySCF, 4 runs (4 to 5 atoms): 58 to 79 s each on 8 vCPUs (AMD EPYC).", "search for a reaction's path, with the learned potential OrbMol-v2, 2 runs (9 atoms): 202 to 383 s each on 16 vCPUs (AMD EPYC, Intel Xeon).", "ωB97X-D3(BJ) saddle search and vibrations, and single points in four functionals, in PySCF (9 atoms): 1,366 s on 16 vCPUs (AMD EPYC).", "ωB97X-D3(BJ) relaxation of a complex, its vibrations, and single points in four functionals, in PySCF (9 atoms): 763 s on 16 vCPUs (Intel Xeon).", "CCSD(T) in a triple-zeta basis, and MP2 in that and a quadruple-zeta one, in PySCF (9 atoms): 3,634 s on 16 vCPUs (Intel Xeon).", "CCSD(T) in a triple-zeta basis, and MP2 in that and a quadruple-zeta one, in PySCF, 4 runs (4 to 5 atoms): 86 to 282 s each on 8 vCPUs (AMD EPYC, Intel Xeon)."]}